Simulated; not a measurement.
{"material": "P-4m2 Si₃Ge(112) [diamond structure (110)] on R-3m RbLaSe₂(10-14)", "family": "junctions of semiconductors and insulators", "design": {"substrate": "RbLaSe2", "film": "Si3Ge", "fit": 1}, "method": "One abrupt interface between two stoichiometric slabs in vacuum, at 0 K, with the film strained to the substrate. Indices are on the axes of each space group's standard setting. Each crystal was relaxed beforehand in r²SCAN+rVV10 in VASP. The learned potential PET-MAD ranked its faces and endings, and with D3 chose the arrangement, and but for magnetic metals and some other magnets set the film's thinning and inner displacements and each slab's far face, which DFT holds as they are. r²SCAN+rVV10 in our DFT code (PAW, 480 eV, dipole correction) relaxed up to 6 Å on each side of the interface, and the same atoms of each slab alone, for up to three pairs of endings. The values are those of the pair with the highest work of separation less the cost of its two cuts, which is the potential's less what the bare slabs gain in DFT. Band edges are those of the unstrained bulk crystals in HSE06, plus any spin–orbit shift from r²SCAN in VASP, lined up by the atoms' potentials in each slab's middle, and followed to the interface along any field there.", "check_against_measurements": {"summary": "The valence offsets were compared with published measurements on 103 pairs, whatever face was measured, and the conduction offsets on 40, many of them derived from measured gaps. They were 0.91 and 0.93 eV off (root mean square). Half of the valence offsets were within 0.38 eV, but 19 missed by over 1 eV, and the worst by 3.9 eV. Sorted afterwards, those with a face that is said to be made neutral by a partly filled plane, or with a warning of a field, did no better than predicting no change, and those with a gap of over 6 eV were about 1.2 eV off. The work and the dipole are unchecked. About a fifth of the library was added after this comparison: most of its magnets, ordered alloys and semimetals, every crystal of over 24 atoms, and those with Pr, Nd or a noble gas.", "properties": {"valence offset": {"bar": "missed, with a mean error in a change of 0.92 eV, against a bar of 0.35 and 1.76 for predicting no change", "least_change_taken_as_resolved": "0.95 eV"}, "conduction offset": {"bar": "missed, with a mean error in a change of 0.70 eV, against a bar of 0.35 and 1.42 for predicting no change", "least_change_taken_as_resolved": "0.95 eV"}}}, "known_limit": "Our DFT code often warns that a k-mesh, which is shifted off Γ, lacks the crystal's symmetry. For 107 bulk crystals with that warning, the HSE06 gaps were within 0.1 eV of VASP's. Its effect on the slabs is untested.", "warnings": ["Si₃Ge is a small ordered cell, which stands for a crystal whose mixed atoms are usually disordered. Its gap and band edges may differ from a random one's by a few tenths of an eV.", "Nothing tests how far the two crystals would react in time, or whether this interface could be grown. Other faces, endings or oxygen contents can give very different values."], "caution": "Some of these results are doubtful; see the notes after them.", "substrate": {"formula": "RbLaSe2", "space_group": "R-3m", "lattice_lengths_A": [4.443, 4.443, 23.658], "face": "(10-14)", "cells_in_the_ending": 1, "outer_planes_before_relaxing": "RbLaSe, Se at 0.4 Å", "on_the_relaxed_bare_face": "each element's outermost atom lies at a depth of 0.0 Å for Se, 0.0 Å for Rb and 0.3 Å for La", "hse06_gap_eV": 2.87, "r2scan_rvv10_gap_without_spin_orbit_coupling_eV": 2.58, "spin_orbit_coupling_included": true, "bare_ionisation_energy_eV": 5.04, "bare_electron_affinity_eV": 2.17}, "film": {"formula": "Si3Ge", "space_group": "P-4m2", "lattice_lengths_A": [3.868, 3.868, 5.496], "face": "(112)", "cells_in_the_ending": 1, "outer_planes_before_relaxing": "Si₃Ge, Si₃Ge at 2.0 Å", "on_the_relaxed_bare_face": "each element's outermost atom lies at a depth of 0.0 Å for Ge and 0.2 Å for Si", "note": "The lattice lengths are the unstrained crystal's, and the bare levels the strained film's.", "hse06_gap_eV": 0.82, "r2scan_rvv10_gap_without_spin_orbit_coupling_eV": 0.47, "spin_orbit_coupling_included": true, "bare_ionisation_energy_eV": 5.2, "bare_electron_affinity_eV": 4.38}, "fit": "3 cells of Si₃Ge(112) on 3 of RbLaSe₂(10-14), with [20-1] along [20-2-1], in 125.4 Å² and 228 atoms; the film is strained by −0.6% and −0.9% in the plane and +0.5% along its normal", "values": {"valence_offset_eV": 1.57, "conduction_offset_eV": -0.48, "work_of_separation_J_per_m2": 0.7, "shortest_distance_across_A": 2.36, "interface_dipole_eV": 1.72, "alignment": "straddling (type I), with the lower conduction edge in Si₃Ge and the higher valence edge in Si₃Ge"}, "standard_errors": {}, "definitions": {"valence_offset_eV": "The film's valence edge less the substrate's.", "conduction_offset_eV": "The film's conduction edge less the substrate's.", "work_of_separation_J_per_m2": "The energy to part the interface into two relaxed slabs, with the film still strained.", "shortest_distance_across_A": "The shortest distance between an atom of the substrate and one of the film.", "interface_dipole_eV": "How far joining raises the film's levels against the substrate's, from where a common vacuum level puts them."}, "search": ["the learned potential PET-MAD, with D3's dispersion, relaxed 32 placings, and has a work of separation of 0.72 J/m² for this one", "RbLaSe₂ ends, before relaxing and in one cell of its face, in RbLaSe, Se at 0.4 Å", "Si₃Ge ends, before relaxing and in one cell of its face, in Si₃Ge, Si₃Ge at 2.0 Å", "Si₃Ge's indices are on its ordered cell's axes, and its (112) is the (110) face of its parent diamond structure", "the far face of Si₃Ge, away from the interface, is capped with hydrogen, which the count of atoms includes"], "other_endings": [], "bonding": "shortest distance across 2.36 Å (Si–Se, the film's atom first); contacts within 1.17 times their covalent radii and 0.7 Å of both atoms' shortest: Si–Se 2.4 per nm² at 2.36–2.45 Å, Si–La 2.4 per nm² at 3.05–3.47 Å, Ge–La 1.6 per nm² at 3.10–3.20 Å, Ge–Rb 1.6 per nm² at 3.20–3.89 Å, Si–Rb 3.2 per nm² at 3.38–3.73 Å", "structure": {"cell_A": [[0.0, 9.408, 0.0], [-13.328, 0.0, 0.0], [0.0, 0.0, 56.0]], "symbols": "Se Rb La Se Se Rb La Se Se Rb La Se Se Rb La Se Se Rb La Se Se Rb La Se Se Rb La Se Se Rb La Se Se Rb La Se Se Rb La Se Se Rb La Se Se Rb La Se Se Rb La Se Se Rb La Se Se Rb La Se Se Rb La Se Se Rb La Se Se Rb La Se Si Ge Si Si Si Ge Si Si Si Ge Si Si Si Ge Si Si Si Ge Si Si Si Ge Si Si Si Ge Si Si Si Ge Si Si Si Ge Si Si Si Ge Si Si Si Ge Si Si Si Ge Si Si H H H H Si Ge Si Si Si Ge Si Si Si Ge Si Si Si Ge Si Si Si Ge Si Si Si Ge Si Si Si Ge Si Si Si Ge Si Si Si Ge Si Si Si Ge Si Si Si Ge Si Si Si Ge Si Si H H H H Si Ge Si Si Si Ge Si Si Si Ge Si Si Si Ge Si Si Si Ge Si Si Si Ge Si Si Si Ge Si Si Si Ge Si Si Si Ge Si Si Si Ge Si Si Si Ge Si Si Si Ge Si Si H H H H", "substrate_atoms": 72, "positions_from_the_learned_potential_A": [[-4.44, 1.65, 7.06], [-6.66, 8.34, 7.14], [-6.67, 3.54, 7.44], [-4.45, 5.63, 7.45], [-6.67, 3.69, 10.34], [-4.44, 1.02, 10.44], [-4.45, 5.77, 10.44], [-6.67, 7.8, 10.63], [-4.44, 5.76, 13.48], [-6.66, 3.11, 13.67], [-6.66, 7.82, 13.67], [-4.44, 0.46, 13.86], [-6.66, 7.86, 16.7], [-4.44, 5.21, 16.89], [-4.44, 0.51, 16.89], [-6.66, 2.56, 17.09], [-4.44, 0.53, 19.92], [-6.66, 7.31, 20.16], [-6.64, 2.64, 20.09], [-4.45, 4.71, 20.48], [-6.56, 2.34, 22.97], [-9.04, 9.1, 22.99], [-8.79, 4.11, 23.71], [-7.11, 6.56, 24.19], [-13.33, 1.65, 7.06], [-2.22, 8.34, 7.14], [-2.22, 3.54, 7.44], [-0.0, 5.63, 7.45], [-2.22, 3.69, 10.34], [-0.0, 1.02, 10.44], [-0.0, 5.77, 10.44], [-2.23, 7.8, 10.63], [-0.0, 5.76, 13.48], [-2.22, 3.11, 13.67], [-2.22, 7.82, 13.67], [-0.0, 0.46, 13.86], [-2.22, 7.86, 16.7], [-0.0, 5.21, 16.89], [-0.0, 0.51, 16.89], [-2.22, 2.56, 17.09], [-13.33, 0.53, 19.91], [-2.22, 7.31, 20.19], [-2.26, 2.59, 20.13], [-13.32, 4.64, 20.34], [-2.29, 2.56, 23.1], [-4.38, 9.27, 23.89], [-4.51, 4.5, 23.63], [-1.86, 6.56, 23.86], [-8.89, 1.65, 7.06], [-11.1, 8.34, 7.14], [-11.11, 3.54, 7.44], [-8.89, 5.63, 7.45], [-11.11, 3.69, 10.34], [-8.89, 1.02, 10.44], [-8.89, 5.77, 10.44], [-11.11, 7.8, 10.63], [-8.89, 5.76, 13.48], [-11.11, 3.11, 13.67], [-11.11, 7.82, 13.67], [-8.89, 0.46, 13.86], [-11.11, 7.86, 16.7], [-8.89, 5.21, 16.89], [-8.89, 0.51, 16.89], [-11.11, 2.56, 17.09], [-8.87, 0.53, 19.84], [-11.1, 7.26, 20.12], [-11.06, 2.61, 20.07], [-8.87, 4.64, 20.51], [-11.09, 2.36, 22.96], [-13.33, 9.34, 23.32], [-13.27, 4.35, 23.35], [-11.14, 6.49, 24.05], [-2.81, 0.67, 47.73], [-2.75, 3.03, 47.71], [-5.0, 9.28, 47.7], [-0.52, 3.81, 47.69], [-6.12, 0.65, 45.8], [-1.66, 9.3, 45.79], [-12.77, 3.02, 45.77], [-3.86, 3.82, 45.76], [-0.57, 3.78, 43.86], [-4.99, 9.3, 43.84], [-2.78, 3.02, 43.83], [-2.75, 0.68, 43.81], [-3.9, 3.78, 41.91], [-12.77, 3.02, 41.9], [-1.67, 9.29, 41.89], [-6.08, 0.67, 41.88], [-2.79, 0.66, 39.96], [-2.77, 3.03, 39.95], [-5.0, 9.29, 39.94], [-0.52, 3.81, 39.93], [-6.11, 0.66, 38.02], [-1.65, 9.31, 38.0], [-12.77, 3.03, 37.99], [-3.85, 3.82, 37.98], [-0.55, 3.81, 36.07], [-4.98, 9.32, 36.06], [-2.77, 3.04, 36.04], [-2.74, 0.69, 36.03], [-3.88, 3.81, 34.12], [-12.75, 3.05, 34.11], [-1.65, 9.32, 34.1], [-6.06, 0.7, 34.08], [-2.76, 0.69, 32.17], [-2.75, 3.06, 32.16], [-4.98, 9.32, 32.15], [-0.5, 3.84, 32.14], [-6.1, 0.7, 30.25], [-1.65, 9.31, 30.21], [-12.76, 3.05, 30.19], [-3.83, 3.86, 30.2], [-0.5, 3.77, 28.21], [-5.0, 9.35, 28.27], [-2.73, 3.04, 28.31], [-2.74, 0.71, 28.26], [-4.02, 3.9, 26.59], [-4.12, 6.26, 26.26], [-1.75, 9.41, 26.28], [-6.45, 0.99, 26.71], [-2.08, 0.15, 48.92], [-3.49, 3.59, 48.94], [-5.72, 0.36, 48.92], [-13.12, 3.31, 48.9], [-7.25, 3.81, 47.73], [-7.19, 6.17, 47.71], [-9.44, 3.01, 47.7], [-4.96, 6.95, 47.69], [-10.56, 3.79, 45.8], [-6.11, 3.03, 45.79], [-3.89, 6.16, 45.77], [-8.3, 6.95, 45.76], [-5.01, 6.92, 43.86], [-9.43, 3.02, 43.84], [-7.22, 6.16, 43.83], [-7.19, 3.82, 43.81], [-8.34, 6.92, 41.91], [-3.88, 6.16, 41.9], [-6.11, 3.02, 41.89], [-10.53, 3.81, 41.88], [-7.23, 3.79, 39.96], [-7.21, 6.17, 39.95], [-9.44, 3.02, 39.94], [-4.97, 6.95, 39.93], [-10.56, 3.8, 38.02], [-6.1, 3.04, 38.0], [-3.88, 6.17, 37.99], [-8.29, 6.96, 37.98], [-5.0, 6.94, 36.07], [-9.42, 3.04, 36.06], [-7.21, 6.17, 36.04], [-7.18, 3.83, 36.03], [-8.32, 6.95, 34.12], [-3.86, 6.19, 34.11], [-6.09, 3.04, 34.1], [-10.51, 3.84, 34.08], [-7.21, 3.82, 32.17], [-7.19, 6.2, 32.16], [-9.42, 3.05, 32.15], [-4.95, 6.98, 32.14], [-10.55, 3.82, 30.25], [-6.07, 3.08, 30.22], [-3.84, 6.2, 30.21], [-8.31, 6.98, 30.18], [-5.02, 6.97, 28.32], [-9.4, 3.06, 28.34], [-7.21, 6.22, 28.24], [-7.17, 3.87, 28.26], [-8.19, 7.07, 26.25], [-8.52, 0.08, 26.14], [-6.24, 3.22, 26.21], [-10.4, 3.72, 26.31], [-6.53, 3.29, 48.92], [-7.93, 6.72, 48.94], [-10.17, 3.49, 48.92], [-4.24, 6.45, 48.9], [-11.7, 6.94, 47.73], [-11.64, 9.3, 47.71], [-0.56, 6.15, 47.7], [-9.4, 0.68, 47.69], [-1.68, 6.93, 45.8], [-10.55, 6.17, 45.79], [-8.33, 9.29, 45.77], [-12.74, 0.68, 45.76], [-9.46, 0.65, 43.86], [-0.55, 6.16, 43.84], [-11.67, 9.29, 43.83], [-11.63, 6.96, 43.81], [-12.79, 0.65, 41.91], [-8.33, 9.29, 41.9], [-10.56, 6.15, 41.89], [-1.64, 6.94, 41.88], [-11.67, 6.93, 39.96], [-11.65, 9.3, 39.95], [-0.56, 6.16, 39.94], [-9.41, 0.68, 39.93], [-1.67, 6.94, 38.02], [-10.54, 6.17, 38.0], [-8.33, 9.3, 37.99], [-12.74, 0.69, 37.98], [-9.44, 0.67, 36.07], [-0.54, 6.18, 36.06], [-11.65, 9.31, 36.04], [-11.62, 6.96, 36.03], [-12.77, 0.68, 34.12], [-8.31, 9.32, 34.11], [-10.54, 6.18, 34.1], [-1.62, 6.97, 34.08], [-11.65, 6.96, 32.17], [-11.63, 9.33, 32.16], [-0.53, 6.19, 32.15], [-9.39, 0.71, 32.14], [-1.6, 6.92, 30.14], [-10.57, 6.19, 30.15], [-8.3, 9.32, 30.23], [-12.73, 0.7, 30.19], [-9.37, 0.68, 28.3], [-0.53, 6.16, 28.05], [-11.58, 9.3, 28.29], [-11.59, 6.97, 28.09], [-13.01, 0.87, 26.77], [-12.74, 3.1, 26.15], [-10.36, 6.07, 26.23], [-1.9, 7.06, 26.21], [-10.97, 6.43, 48.92], [-12.37, 0.45, 48.94], [-1.28, 6.63, 48.92], [-8.68, 0.18, 48.9]], "relaxed_positions_A": [[-4.44, 1.65, 7.06], [-6.66, 8.34, 7.14], [-6.67, 3.54, 7.44], [-4.45, 5.63, 7.45], [-6.67, 3.69, 10.34], [-4.44, 1.02, 10.44], [-4.45, 5.77, 10.44], [-6.67, 7.8, 10.63], [-4.44, 5.76, 13.48], [-6.66, 3.11, 13.67], [-6.66, 7.82, 13.67], [-4.44, 0.46, 13.86], [-6.66, 7.86, 16.7], [-4.44, 5.21, 16.89], [-4.44, 0.51, 16.89], [-6.66, 2.56, 17.09], [-4.46, 0.55, 19.94], [-6.69, 7.35, 20.19], [-6.67, 2.65, 20.1], [-4.49, 4.75, 20.53], [-6.62, 2.36, 22.99], [-9.06, 9.14, 23.0], [-8.88, 4.2, 23.63], [-7.07, 6.58, 24.16], [-13.33, 1.65, 7.06], [-2.22, 8.34, 7.14], [-2.22, 3.54, 7.44], [-0.0, 5.63, 7.45], [-2.22, 3.69, 10.34], [-0.0, 1.02, 10.44], [-0.0, 5.77, 10.44], [-2.23, 7.8, 10.63], [0.0, 5.76, 13.48], [-2.22, 3.11, 13.67], [-2.22, 7.82, 13.67], [0.0, 0.46, 13.86], [-2.22, 7.86, 16.7], [0.0, 5.21, 16.89], [0.0, 0.51, 16.89], [-2.22, 2.56, 17.09], [-13.36, 0.56, 19.92], [-2.24, 7.34, 20.21], [-2.28, 2.6, 20.16], [-13.36, 4.67, 20.38], [-2.37, 2.61, 23.16], [-4.43, 9.27, 23.82], [-4.59, 4.53, 23.58], [-1.91, 6.58, 23.87], [-8.89, 1.65, 7.06], [-11.1, 8.34, 7.14], [-11.11, 3.54, 7.44], [-8.89, 5.63, 7.45], [-11.11, 3.69, 10.34], [-8.89, 1.02, 10.44], [-8.89, 5.77, 10.44], [-11.11, 7.8, 10.63], [-8.89, 5.76, 13.48], [-11.11, 3.11, 13.67], [-11.11, 7.82, 13.67], [-8.89, 0.46, 13.86], [-11.11, 7.86, 16.7], [-8.89, 5.21, 16.89], [-8.89, 0.51, 16.89], [-11.11, 2.56, 17.09], [-8.89, 0.56, 19.85], [-11.13, 7.3, 20.14], [-11.1, 2.64, 20.07], [-8.9, 4.68, 20.51], [-11.14, 2.38, 22.96], [-13.32, 9.35, 23.33], [-13.32, 4.38, 23.37], [-11.17, 6.51, 24.09], [-2.75, 0.64, 47.72], [-2.69, 3.0, 47.7], [-4.94, 9.25, 47.69], [-0.46, 3.79, 47.69], [-6.06, 0.63, 45.79], [-1.6, 9.28, 45.78], [-12.71, 2.99, 45.76], [-3.8, 3.79, 45.75], [-0.51, 3.76, 43.85], [-4.93, 9.27, 43.83], [-2.72, 2.99, 43.82], [-2.69, 0.66, 43.81], [-3.84, 3.76, 41.9], [-12.71, 2.99, 41.89], [-1.61, 9.26, 41.88], [-6.02, 0.64, 41.87], [-2.73, 0.63, 39.96], [-2.71, 3.0, 39.94], [-4.94, 9.27, 39.93], [-0.46, 3.79, 39.92], [-6.05, 0.64, 38.01], [-1.59, 9.28, 38.0], [-12.71, 3.0, 37.99], [-3.79, 3.79, 37.97], [-0.49, 3.78, 36.06], [-4.92, 9.29, 36.05], [-2.71, 3.01, 36.04], [-2.68, 0.66, 36.02], [-3.82, 3.79, 34.11], [-12.69, 3.02, 34.1], [-1.59, 9.29, 34.09], [-6.0, 0.67, 34.08], [-2.7, 0.66, 32.16], [-2.69, 3.03, 32.15], [-4.92, 9.3, 32.14], [-0.44, 3.82, 32.13], [-6.06, 0.67, 30.25], [-1.59, 9.27, 30.21], [-12.69, 3.02, 30.19], [-3.78, 3.83, 30.2], [-0.41, 3.75, 28.21], [-4.92, 9.3, 28.27], [-2.61, 2.99, 28.31], [-2.68, 0.67, 28.25], [-4.18, 4.01, 26.98], [-4.07, 6.25, 26.23], [-1.77, 9.42, 26.2], [-6.42, 0.94, 26.78], [-2.02, 0.12, 48.92], [-3.42, 3.56, 48.93], [-5.66, 0.33, 48.91], [-13.06, 3.28, 48.9], [-7.19, 3.78, 47.72], [-7.13, 6.14, 47.7], [-9.38, 2.98, 47.69], [-4.9, 6.92, 47.69], [-10.5, 3.76, 45.79], [-6.05, 3.0, 45.78], [-3.83, 6.13, 45.76], [-8.24, 6.93, 45.75], [-4.95, 6.89, 43.85], [-9.37, 3.0, 43.83], [-7.16, 6.13, 43.82], [-7.13, 3.79, 43.81], [-8.28, 6.89, 41.9], [-3.82, 6.13, 41.89], [-6.05, 2.99, 41.88], [-10.47, 3.78, 41.87], [-7.17, 3.76, 39.96], [-7.15, 6.14, 39.94], [-9.38, 2.99, 39.93], [-4.91, 6.92, 39.92], [-10.49, 3.77, 38.01], [-6.04, 3.01, 38.0], [-3.82, 6.14, 37.99], [-8.23, 6.93, 37.97], [-4.94, 6.91, 36.06], [-9.36, 3.02, 36.05], [-7.15, 6.14, 36.04], [-7.12, 3.8, 36.02], [-8.26, 6.92, 34.11], [-3.8, 6.16, 34.1], [-6.03, 3.02, 34.09], [-10.44, 3.81, 34.08], [-7.15, 3.79, 32.16], [-7.13, 6.17, 32.15], [-9.36, 3.02, 32.14], [-4.89, 6.95, 32.13], [-10.48, 3.8, 30.24], [-6.02, 3.05, 30.21], [-3.78, 6.18, 30.2], [-8.27, 6.95, 30.18], [-4.99, 6.91, 28.33], [-9.36, 3.05, 28.29], [-7.18, 6.19, 28.24], [-7.12, 3.86, 28.27], [-8.17, 7.03, 26.25], [-8.48, 0.04, 26.13], [-6.19, 3.18, 26.18], [-10.35, 3.68, 26.26], [-6.47, 3.26, 48.92], [-7.87, 6.7, 48.93], [-10.11, 3.46, 48.91], [-4.18, 6.42, 48.9], [-11.64, 6.92, 47.72], [-11.57, 9.28, 47.7], [-0.5, 6.12, 47.69], [-9.34, 0.65, 47.69], [-1.62, 6.9, 45.79], [-10.49, 6.14, 45.78], [-8.27, 9.27, 45.76], [-12.68, 0.65, 45.75], [-9.4, 0.62, 43.85], [-0.49, 6.13, 43.83], [-11.61, 9.27, 43.82], [-11.57, 6.93, 43.81], [-12.73, 0.62, 41.9], [-8.27, 9.27, 41.89], [-10.5, 6.12, 41.88], [-1.58, 6.91, 41.87], [-11.61, 6.9, 39.96], [-11.59, 9.27, 39.94], [-0.5, 6.13, 39.93], [-9.35, 0.65, 39.92], [-1.61, 6.91, 38.01], [-10.48, 6.14, 38.0], [-8.26, 9.27, 37.99], [-12.68, 0.66, 37.97], [-9.38, 0.64, 36.06], [-0.48, 6.15, 36.05], [-11.59, 9.28, 36.04], [-11.56, 6.94, 36.02], [-12.71, 0.65, 34.11], [-8.25, 9.3, 34.1], [-10.48, 6.15, 34.09], [-1.56, 6.94, 34.08], [-11.59, 6.93, 32.16], [-11.57, 9.3, 32.15], [-0.47, 6.16, 32.14], [-9.33, 0.68, 32.13], [-1.54, 6.9, 30.14], [-10.52, 6.17, 30.16], [-8.26, 9.29, 30.21], [-12.68, 0.68, 30.19], [-9.33, 0.68, 28.3], [-0.47, 6.13, 28.05], [-11.54, 9.28, 28.26], [-11.54, 6.94, 28.1], [-13.02, 0.88, 26.79], [-12.68, 3.09, 26.12], [-10.33, 6.03, 26.25], [-1.84, 7.06, 26.27], [-10.91, 6.4, 48.92], [-12.31, 0.42, 48.93], [-1.22, 6.6, 48.91], [-8.62, 0.15, 48.9]], "largest_force_eV_per_A": 0.061}, "notes_on_the_results": {"warnings": ["Alone, the slab of Si₃Ge has states deep in its gap, as a face that isn't fully reconstructed does. Its bare levels, the dipole and the work may therefore be far from a real surface's, and so may the line-up where the crystals hardly bond."]}, "run_times": ["structure search with the learned potential PET-MAD and D3 (228 atoms): 587 s on 16 vCPUs (AMD EPYC).", "r²SCAN+rVV10 potentials and edges of a bulk crystal in our DFT code, 2 runs (4 atoms): 4 to 5 s each on 16 vCPUs (AMD EPYC).", "HSE06 band edges of a bulk crystal in our DFT code, 2 runs (4 atoms): 7 to 10 s each on 16 vCPUs (AMD EPYC).", "r²SCAN+rVV10 relaxation of a slab in our DFT code, 3 runs (72 to 228 atoms): 134 to 678 s each on 16 vCPUs (AMD EPYC, Intel Xeon).", "r²SCAN+rVV10 single point of a slab in our DFT code, 3 runs (72 to 228 atoms): 35 to 184 s each on 16 vCPUs (AMD EPYC, Intel Xeon)."]}